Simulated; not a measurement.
{"property": "how strain changes a point defect's energies", "host": "α-quartz", "formula": "SiO2", "defect": "C on a site of O paired with C on a site of Si", "symbol": "C_O–C_Si", "method": "Plane-wave PAW DFT, in a supercell of 144 sites with one k-point away from Γ, Gaussian smearing of 0.01 eV and no symmetry, at 0 K and without vibrations, dispersion or spin–orbit coupling. Each charge starts from its own lowest site, structure and spin, which a search of many sites, rebonded shapes and random moves had found in r²SCAN and HSE06, without strain and with an older build. HSE06 relaxed the atoms to 0.005 eV/Å without strain, and to 0.01 at each strain of the series. DD-r²SCAN and r²SCAN each moved the atoms again, without strain. Each method has its own lattice and elastic constants, and its cutoff's middle is 510 eV in HSE06, 570 eV in DD-r²SCAN and 570 eV in r²SCAN. DD-r²SCAN is a dielectric-dependent global hybrid on r²SCAN, whose 41.7% of exact exchange is the inverse of r²SCAN's optical permittivity. G₀W₀ gives only the slope of the host's gap, on r²SCAN's orbitals and lattice and among 4×4×2 k-points, and warned that its gap or screening isn't converged. Each relaxed cell was searched for lower electronic states, with an open shell's net spin held. A strained one starts from the unstrained structure and magnetic order, so another form may come lower under strain. Dipoles come from the stress less the perfect supercell's, averaged over the defect's own symmetry. Charged formation energies have Kumagai and Oba's correction, with r²SCAN's static permittivity and its slope in the strain. Their dipoles take the band edge's own slope, in place of the program's estimated offset.", "known_error": "Against measurements, and as a share of their mean size, HSE06 missed the volumes of 12 dopants in Si, Ge, GaAs and diamond by 20% on average, the pressure shifts of 16 levels in Si, Ge, GaAs and InP by 19%, and the traceless dipoles of 6 defects in Si and diamond by 26%, with every clear sign right. Most of those levels' shifts are largely the band's own. No other host was checked, and so no oxide or nitride.", "definitions": "Strain and stress are positive in tension. The conventional cell's a lies along x and its b in the plane of x and y, and tensors are listed as xx, yy, zz, yz, xz and xy. The elastic dipole is minus the formation energy's slope in the strain, with the atoms' chemical potentials fixed. The relaxation volume is that energy's slope in the pressure, where 1 Å³ is 6.24 meV/GPa. It's the crystal's change of volume at a fixed number of sites. An atom's listed neighbours are only its nearest, and may leave out bonds that are over about a tenth longer. A charged defect's values depend on where its electrons go, and have the Fermi level tied to the valence band's top unless they name the conduction band. Where a strain splits either edge, dipoles and slopes take its mean, while the series takes the highest valence state and the lowest conduction one. Under biaxial strain the crystal is a film on the named plane with a free face, and under uniaxial stress a bar along the named direction with free sides, both by linear elasticity. Slopes are for the printed orientation under each equivalent plane or direction. The series takes at each sign the one that lowers the energy most, as if the defect could turn. Each charge is oriented and turned by itself, so the difference of two charges' printed slopes needn't be a level's. The values hold only for the printed form and its copies under the host's symmetry. Any form on an unlike site or along an unlike bond wasn't strained, though it can lie close in energy and have slopes of the other sign.", "notes": ["In this host relaxation volumes, and the slopes that follow from them, can depend on the supercell's size. In r²SCAN a larger supercell changed 5 of 14 tested states' relaxation volumes in this host by 12 to 26%.", "A charged state's volume from the pressure series' energies is rough in this host. A level that involves a strongly relaxed state can depend on the cell. ", "By the search it can also take the charge -2 and +4, at which it wasn't strained.", "All the methods share a supercell and k-point that needn't have the host's symmetry. Where an unpaired electron has nearly equal orbitals to choose from, that can pick one or turn the dipole.", "In HSE06 even the far atoms around the charge 0 moved by a mean 0.12 Å, so its dipole probably depends on the supercell."], "host_crystal": {"space_group": "P3_221", "a_b_c_Å": {"HSE06": [4.982, 4.982, 5.467], "DD-r²SCAN": [4.904, 4.904, 5.392], "r²SCAN": [4.919, 4.919, 5.416]}, "volume_per_atom_Å3": {"HSE06": 13.06, "DD-r²SCAN": 12.48, "r²SCAN": 12.61}, "bulk_modulus_GPa": {"HSE06": 32, "DD-r²SCAN": 36, "r²SCAN": 38}, "elastic_constants_in_HSE06_GPa": {"C11": 87, "C12": -3, "C13": 7, "C14": 20, "C24": -20, "C33": 94, "C44": 55, "C56": 20, "C66": 45}, "band_gap_eV": {"HSE06": 7.7, "DD-r²SCAN": 10.63, "r²SCAN": 6.61}, "gap_under_pressure_meV_per_GPa": {"HSE06": 105.0, "DD-r²SCAN": 129.0, "r²SCAN": 93.1, "G₀W₀": 77.2}, "dipole_to_add_per_unit_charge_for_the_conduction_band_in_HSE06_eV": [3.5, 3.5, 3.0, 0.0, 0.0, 0.0]}, "states": [{"charge": 2, "net_spin_μB": 0, "structure_in_HSE06": {"point_group_within_0.1_Å": "1", "in_words": "One C has 2 O at 1.25 Å and 1 C at 1.53 Å, and lies 0.52 Å from a site of Si, which in the perfect crystal has 4 neighbours at a mean 1.61 Å. One C lies between the sites, with 1 O at 1.24 Å and 1 C at 1.53 Å. One O lies between the sites, with 2 Si at 1.59 to 1.65 Å. A site of O, which in the perfect crystal has 2 neighbours at a mean 1.61 Å, is empty, with 1 Si at 1.44 Å and 1 Si at 1.89 Å from its middle. A site of O, which in the perfect crystal has 2 neighbours at a mean 1.61 Å, is empty, with 1 Si at 1.47 Å and 1 C at 1.88 Å from its middle. The host's other largest moves are O by 0.65 Å, O by 0.64 Å, O by 0.46 Å and O by 0.33 Å.", "nearest_atoms_Å": ["O 1.51 -0.27 0.16", "C -1.75 0.14 -1.07", "C -1.44 -0.03 0.43", "O -2.47 -0.20 1.10", "O -1.57 -0.79 -1.88", "O -2.27 1.25 -1.31", "Si 2.97 0.07 -0.54", "Si 0.41 -0.14 1.30", "O 4.13 0.26 0.55", "O 6.75 -0.30 0.29", "O -3.10 4.64 0.36"]}, "Bader_charges_and_volumes_in_HSE06": "C +1.80 e and 4.8 Å³; C +0.56 e and 10.6 Å³; O -1.67 e and 18.7 Å³; the perfect host's O -1.68 e and 18.2 Å³; the perfect host's Si +3.35 e and 2.7 Å³", "elastic_dipole_eV": {"HSE06": [-19.7, -2.3, 2.3, -3.8, -1.6, 1.2], "DD-r²SCAN": [-18.9, -2.6, 3.6, -4.9, -1.4, 1.2], "r²SCAN": [-16.6, -2.4, 4.1, -4.8, -1.2, 1.1]}, "relaxation_volume_Å3": {"HSE06": -36.0, "DD-r²SCAN": -29.8, "r²SCAN": -24.2}, "relaxation_volume_with_the_Fermi_level_at_the_conduction_band_Å3": {"HSE06": -2.3, "DD-r²SCAN": 11.5, "r²SCAN": 5.6}, "slopes_of_the_formation_energy": {"meV_per_%_of_biaxial_strain": {"(0 0 1)": {"HSE06": 223, "DD-r²SCAN": 221, "r²SCAN": 199}}, "meV_per_%_of_strain_under_uniaxial_stress": {"[1 0 0]": {"HSE06": 183, "DD-r²SCAN": 168, "r²SCAN": 149}, "[1 1 0]": {"HSE06": 53, "DD-r²SCAN": 41, "r²SCAN": 35}, "[0 1 0]": {"HSE06": 84, "DD-r²SCAN": 75, "r²SCAN": 65}}}}, {"charge": 1, "net_spin_μB": 1, "structure_in_HSE06": {"point_group_within_0.04_Å": "1", "in_words": "One C has 2 O at 1.27 to 1.28 Å and 1 C at 1.46 Å, and lies 0.48 Å from a site of Si, which in the perfect crystal has 4 neighbours at a mean 1.61 Å. One C lies between the sites, with 1 O at 1.33 Å and 1 C at 1.46 Å. One O lies between the sites, with 2 Si at 1.61 to 1.63 Å. A site of O, which in the perfect crystal has 2 neighbours at a mean 1.61 Å, is empty, with 1 Si at 1.39 Å and 1 Si at 1.95 Å from its middle. A site of O, which in the perfect crystal has 2 neighbours at a mean 1.61 Å, is empty, with 1 Si at 1.38 Å and 1 C at 1.84 Å from its middle. The host's other largest moves are O by 0.73 Å, O by 0.70 Å, O by 0.56 Å and O by 0.50 Å. The largest moments, in μB, are 0.48 on C, 0.18 on O and 0.12 on C.", "nearest_atoms_Å": ["O 1.48 -0.30 0.15", "C -1.73 0.15 -1.03", "C -1.44 -0.07 0.38", "O -1.35 -0.62 -1.96", "O -2.45 1.17 -1.29", "O -2.52 0.01 1.15", "Si 0.31 -0.15 1.24", "Si 2.94 0.06 -0.50", "O 4.10 0.25 0.59", "O 6.71 -0.29 0.29"]}, "Bader_charges_and_volumes_in_HSE06": "C +1.62 e and 5.5 Å³; C +0.12 e and 12.8 Å³; O -1.68 e and 18.4 Å³", "elastic_dipole_eV": {"HSE06": [-17.9, -2.4, 3.4, -2.7, -4.1, -1.4], "DD-r²SCAN": [-16.2, -1.9, 5.1, -3.7, -3.9, -0.9], "r²SCAN": [-14.0, -1.6, 5.5, -3.7, -3.7, -1.0]}, "relaxation_volume_Å3": {"HSE06": -31.2, "DD-r²SCAN": -22.5, "r²SCAN": -17.5}, "relaxation_volume_with_the_Fermi_level_at_the_conduction_band_Å3": {"HSE06": -14.4, "DD-r²SCAN": -1.8, "r²SCAN": -2.6}, "slopes_of_the_formation_energy": {"meV_per_%_of_biaxial_strain": {"(0 0 1)": {"HSE06": 207, "DD-r²SCAN": 189, "r²SCAN": 169}}, "meV_per_%_of_strain_under_uniaxial_stress": {"[1 0 0]": {"HSE06": 170, "DD-r²SCAN": 147, "r²SCAN": 130}, "[1 1 0]": {"HSE06": 63, "DD-r²SCAN": 43, "r²SCAN": 39}, "[0 1 0]": {"HSE06": 65, "DD-r²SCAN": 52, "r²SCAN": 43}}}}, {"charge": 0, "net_spin_μB": 0, "structure_in_HSE06": {"point_group_within_0.1_Å": "1", "in_words": "One C has 2 O at 1.33 Å and 1 C at 1.36 Å, and lies 0.47 Å from a site of Si, which in the perfect crystal has 4 neighbours at a mean 1.61 Å. One C lies between the sites, with 1 C at 1.36 Å, 1 O at 1.39 Å and 1 Si at 1.90 Å. One O lies between the sites, with 2 Si at 1.62 Å. A site of O, which in the perfect crystal has 2 neighbours at a mean 1.61 Å, is empty, with 1 Si at 1.35 Å and 1 Si at 2.02 Å from its middle. A site of O, which in the perfect crystal has 2 neighbours at a mean 1.61 Å, is empty, with 1 Si at 1.53 Å and 1 Si at 1.89 Å from its middle. A site of O, which in the perfect crystal has 2 neighbours at a mean 1.61 Å, is empty, with 1 C at 1.54 Å and 1 Si at 1.63 Å from its middle. In all, the count of empty sites is 6, and that of guests and atoms off their own sites 7. The host's other largest moves are O by 0.55 Å, Si by 0.51 Å, O by 0.44 Å and O by 0.41 Å.", "nearest_atoms_Å": ["O 1.83 -0.47 0.49", "O 4.44 0.09 0.95", "O -2.37 0.64 -1.15", "O -0.60 -0.64 -1.61", "C -1.32 -0.04 -0.67", "C -1.10 -0.14 0.66", "O -2.17 0.19 1.47", "Si 0.59 -0.30 1.52", "Si 3.27 -0.10 -0.15", "Si 5.85 -0.23 1.66", "Si -2.91 1.88 -2.07", "O -5.42 3.87 0.59", "O -3.93 1.17 -3.10", "O -2.82 4.50 0.70"]}, "Bader_charges_and_volumes_in_HSE06": "C +1.24 e and 7.3 Å³; C -0.11 e and 14.0 Å³; O -1.68 e and 17.9 Å³", "elastic_dipole_eV": {"HSE06": [-11.9, -1.3, 5.9, 0.0, -5.2, -3.6], "DD-r²SCAN": [-10.1, -0.1, 7.6, -0.8, -5.8, -3.2], "r²SCAN": [-8.8, 0.4, 7.7, -1.5, -5.7, -2.5]}, "relaxation_volume_Å3": {"HSE06": -15.2, "DD-r²SCAN": -6.6, "r²SCAN": -4.1}, "slopes_of_the_formation_energy": {"meV_per_%_of_biaxial_strain": {"(0 0 1)": {"HSE06": 141, "DD-r²SCAN": 114, "r²SCAN": 102}}, "meV_per_%_of_strain_under_uniaxial_stress": {"[1 0 0]": {"HSE06": 123, "DD-r²SCAN": 103, "r²SCAN": 91}, "[1 1 0]": {"HSE06": 55, "DD-r²SCAN": 33, "r²SCAN": 26}, "[0 1 0]": {"HSE06": 25, "DD-r²SCAN": 11, "r²SCAN": 10}}}}], "levels": [{"transition": "(+2/+1)", "above_the_valence_band_eV": {"HSE06": 1.83, "DD-r²SCAN": 3.33, "r²SCAN": 0.96}, "growth_of_its_distance_from_the_valence_band_meV_per_GPa": {"HSE06": 30, "DD-r²SCAN": 46, "r²SCAN": 42}, "growth_of_its_distance_from_the_conduction_band_meV_per_GPa": {"HSE06": 75, "DD-r²SCAN": 83, "r²SCAN": 51}}, {"transition": "(+1/0)", "above_the_valence_band_eV": {"HSE06": 3.31, "DD-r²SCAN": 5.17, "r²SCAN": 2.64}, "growth_of_its_distance_from_the_valence_band_meV_per_GPa": {"HSE06": 100, "DD-r²SCAN": 99, "r²SCAN": 84}, "growth_of_its_distance_from_the_conduction_band_meV_per_GPa": {"HSE06": 5, "DD-r²SCAN": 30, "r²SCAN": 9}}], "agreement_of_the_methods": "Each of the defect's volumes and slopes has 3 methods. Of the 21 that aren't close to zero, they differ on the sign of 1 (the volume of the charge +2 at the conduction band), and their range is a median 34% of the largest size. They agree on the order of the charges' volumes.", "series_in_HSE06": {"hydrostatic_pressure": {"volume_change_%": [-1.5, 0.0, 1.5], "pressure_GPa": [0.52, 0.0, -0.45], "band_gap_eV": [7.754, 7.702, 7.649], "charge_+2": {"change_in_formation_energy_meV": [-102, 0, 119], "the_same_at_the_conduction_band_meV": [1, 0, 12], "mean_distance_from_C_to_its_2_nearest_O_Å": [1.248, 1.248, 1.249], "mean_distance_from_C_to_its_1_nearest_O_Å": [1.24, 1.24, 1.241]}, "charge_+1": {"change_in_formation_energy_meV": [-88, 0, 107], "the_same_at_the_conduction_band_meV": [-36, 0, 54], "mean_distance_from_C_to_its_2_nearest_O_Å": [1.274, 1.274, 1.274], "mean_distance_from_C_to_its_1_nearest_O_Å": [1.329, 1.33, 1.331]}, "charge_0": {"change_in_formation_energy_meV": [-41, 0, 58], "mean_distance_from_C_to_its_2_nearest_O_Å": [1.329, 1.33, 1.332], "mean_distance_from_C_to_its_1_nearest_C_Å": [1.355, 1.356, 1.357]}, "(+2/+1)_above_the_valence_band_eV": [1.844, 1.83, 1.819], "(+1/0)_above_the_valence_band_eV": [3.354, 3.307, 3.258]}, "biaxial_strain_on_(0 0 1)": {"strain_%": [-2.0, -1.0, 0.0, 1.0, 2.0], "stress_GPa": [-1.82, -0.88, 0.0, 0.78, 1.53], "volume_change_per_unit_strain": 1.85, "band_gap_eV": [7.834, 7.768, 7.702, 7.633, 7.55], "rise_of_the_valence_top_beyond_its_mean_slope_meV": [-1, -1, 0, 4, 21], "charge_+2": {"change_in_formation_energy_meV": [-426, -217, 0, 235, 517], "the_same_at_the_conduction_band_meV": [-163, -86, 0, 96, 213], "mean_distance_from_C_to_its_2_nearest_O_Å": [1.248, 1.248, 1.248, 1.249, 1.25], "mean_distance_from_C_to_its_1_nearest_O_Å": [1.239, 1.24, 1.24, 1.241, 1.241]}, "charge_+1": {"change_in_formation_energy_meV": [-384, -200, 0, 226, 504], "the_same_at_the_conduction_band_meV": [-252, -134, 0, 157, 351], "mean_distance_from_C_to_its_2_nearest_O_Å": [1.273, 1.274, 1.274, 1.274, 1.275], "mean_distance_from_C_to_its_1_nearest_O_Å": [1.327, 1.329, 1.33, 1.332, 1.334]}, "charge_0": {"change_in_formation_energy_meV": [-249, -134, 0, 162, 387], "mean_distance_from_C_to_its_2_nearest_O_Å": [1.327, 1.329, 1.33, 1.332, 1.334], "mean_distance_from_C_to_its_1_nearest_C_Å": [1.356, 1.356, 1.356, 1.356, 1.356]}, "(+2/+1)_above_the_valence_band_eV": [1.873, 1.848, 1.83, 1.821, 1.817], "(+1/0)_above_the_valence_band_eV": [3.441, 3.373, 3.307, 3.243, 3.19]}, "uniaxial_stress_along_[1 0 0]_unless_another_is_named": {"strain_%": [-1.0, 0.0, 1.0], "stress_GPa": [-0.8, 0.0, 0.8], "volume_change_per_unit_strain": 0.89, "band_gap_eV": [7.733, 7.702, 7.657], "rise_of_the_valence_top_beyond_its_mean_slope_meV": [0, 0, 13], "charge_+2": {"direction": ["[1 0 0]", null, "[1 1 0]"], "change_in_formation_energy_meV": [-177, 0, 78], "the_same_at_the_conduction_band_meV": [-116, 0, -13], "mean_distance_from_C_to_its_2_nearest_O_Å": [1.248, 1.248, 1.248], "mean_distance_from_C_to_its_1_nearest_O_Å": [1.24, 1.24, 1.241]}, "charge_+1": {"direction": ["[1 0 0]", null, "[1 1 0]"], "change_in_formation_energy_meV": [-163, 0, 80], "the_same_at_the_conduction_band_meV": [-132, 0, 35], "mean_distance_from_C_to_its_2_nearest_O_Å": [1.274, 1.274, 1.274], "mean_distance_from_C_to_its_1_nearest_O_Å": [1.328, 1.33, 1.331]}, "charge_0": {"direction": ["[1 0 0]", null, "[0 1 0]"], "change_in_formation_energy_meV": [-116, 0, 29], "mean_distance_from_C_to_its_2_nearest_O_Å": [1.329, 1.33, 1.331], "mean_distance_from_C_to_its_1_nearest_C_Å": [1.356, 1.356, 1.356]}, "(+2/+1)_above_the_valence_band_eV": [1.845, 1.83, 1.833], "(+1/0)_above_the_valence_band_eV": [3.353, 3.307, 3.255]}}, "run_times": ["HSE06 relaxation and search for lower states of the perfect supercell, in the DFT code (144 atoms): 24 s on one H200.", "HSE06 relaxation and search for lower states, in the DFT code, 3 runs (144 atoms): 24 to 27 s each on one H100.", "HSE06 relaxations and searches for lower states under strain of the perfect supercell, in the DFT code, 2 runs (144 atoms): 36 to 37 s each on one H100.", "HSE06 relaxations and searches for lower states under strain of the perfect supercell, in the DFT code, 3 runs (144 atoms): 38 to 68 s each on one H200.", "HSE06 relaxations and searches for lower states under strain, in the DFT code, 3 runs (144 atoms): 142 to 190 s each on one H100.", "DD-r²SCAN relaxation and search for lower states of the perfect supercell, in the DFT code (144 atoms): 47 s on one H200.", "DD-r²SCAN relaxation and search for lower states, in the DFT code, 3 runs (144 atoms): 41 to 44 s each on one H100.", "r²SCAN relaxation and search for lower states of the perfect supercell, in the DFT code (144 atoms): 97 s on 8 vCPUs (AMD EPYC).", "r²SCAN relaxation and search for lower states, in the DFT code, 3 runs (144 atoms): 149 to 246 s each on 8 vCPUs (AMD EPYC 9755)."]}